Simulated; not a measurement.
{"formula": "SrSe2F10", "space_group": "C2/c", "property": "effective masses", "method": {"name": "r²SCAN+rVV10 without spin–orbit coupling or phonons, as the bare bands' conductivity masses, averaged over each edge's carriers at 300 K", "program": "The DFT code and BoltzTraP2 26.3.1", "known_error": "We have no test on bands as narrow as its holes', whose masses depend strongly on the functional, and whose real carriers often hop as small polarons, while in our tests the electrons' masses of 12 semiconductors were 8% off HSE06's."}, "notes": ["The layers lie in the bc plane.", "A carrier's mass is the harmonic mean over directions.", "The distance to the next band is the least at one k-point, among the states within 0.1 eV of the edge.", "Coordinates of k are in the reciprocal axes of the conventional cell.", "The remaining notes are on the crystal's structure and ground state.", "The gap of a halide in r²SCAN+rVV10 is typically 25 to 35% too narrow, by our tests."], "structure": {"cell": {"a": 16.661, "b": 4.523, "c": 9.712, "beta": 112.51}, "sites": [["Sr", "4e", 0, 0.0637, 0.25], ["Se", "8f", 0.1533, 0.4407, 0.5654], ["F", "8f", 0.0574, 0.2486, 0.5477], ["F", "8f", 0.0719, 0.4187, 0.8693], ["F", "8f", 0.1092, 0.2809, 0.1559], ["F", "8f", 0.1661, 0.108, 0.462], ["F", "8f", 0.1996, 0.2537, 0.7385]], "relaxed_in": "r²SCAN+rVV10", "starting_structure": "a guess, made by putting other elements into a known structure and scaling its cell"}, "values": {"electron_mass_mₑ": 2.7, "electron_masses_by_direction_mₑ": {"at 11° from the normal to the bc plane": 1.8, "along b": 3.2, "at 11° from c": 3.7}, "electron_mass_within_layers_mₑ": 3.4, "electron_density_of_states_mass_mₑ": 3.9, "effective_density_of_conduction_states_at_300_K_per_cm3": 1.9e+20, "conduction_bottom_at": "near k = (0.99, 0.31, 0.01)", "distance_to_the_next_conduction_band_eV": 0.08, "hole_mass_mₑ": 3.1, "hole_masses_by_direction_mₑ": {"at 22° from the normal to the ab plane": 1.2, "at 2° from [10−1]": 20, "along b": 23}, "hole_mass_within_layers_mₑ": 3.9, "hole_density_of_states_mass_mₑ": 8.0, "effective_density_of_valence_states_at_300_K_per_cm3": 5.6e+20, "valence_top_at": "Γ", "distance_to_the_next_valence_band_eV": 0.0}, "ground_state": {"method": "r²SCAN+rVV10", "program": "dft", "energy_above_hull_meV_per_atom": 0, "magnetic_order": "none"}, "run_times": {"this_property": ["r²SCAN+rVV10 single point with band energies, 6 runs (26 atoms, 36 k-points): from 10 s (bands at 50 k-points) to 31 s (bands at 291 k-points) on 16 vCPUs (AMD EPYC), summing to 2.2 min.", "r²SCAN+rVV10 single point with band energies (26 atoms, 36 k-points, bands at 1 k-point): 16 s on 4 vCPUs (AMD EPYC).", "BoltzTraP2, band interpolation and Boltzmann transport (26 atoms, 7 bands, 647 irreducible k-points): 36 s on 4 vCPUs (AMD EPYC).", "Together these used 39 vCPU-minutes."]}}